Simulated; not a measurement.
{"series": "Adsorption of C2H4 on hydroxylated (0001) faces of semiconductors", "what_changes": "the compound", "about": "These values are gathered from the members' own records, and the series may have further members that aren't given here. A pair of members is compared in the methods that have both. The methods disagree on it if two put it in opposite orders, each by more than any stated margin, and it's otherwise too close to tell if one is within that margin. Signs are counted likewise. A percentage is null where the mean size is within the margin. Agreement between methods doesn't show that they're right.", "quantities": [{"quantity": "adsorption energy, in eV", "methods_and_checks": ["Plane-wave PAW DFT, with one adsorbate in a periodic slab's cell. A learned potential proposed the poses, r²SCAN+rVV10 relaxed the best, and the other functionals took its lowest structure, which they relaxed again on metals and left as it was elsewhere, so another form may be lower in them. Each value is for the lowest structure found in which the adsorbate stays whole, counted from the clean slab and the free adsorbate, and is negative for binding. A member that reacted in every start, or in effect in its lowest structure, is missing. Reactions weren't searched for and no barrier was calculated, so a member with no remark on a lower product may be only metastable too. Members can also differ in their cell, as each one's coverage shows, and unlike surfaces in their slab's thickness and in how fully they're ended."], "members": [{"member": "4H-SiC(0001), with one OH on each top Si atom", "note": "1.0 per nm²; no bond to the surface; its class is unchecked against measurements", "r²SCAN+rVV10": -0.22, "rev-vdW-DF2": -0.18, "RPBE-D3": -0.22, "HSE06-D3": -0.22, "ωB97M-V": -0.23}, {"member": "GaN(0001), with OH on three in four of the top Ga atoms and H₂O on the rest", "note": "1.0 per nm²; no bond to the surface; counted from a metastable form of the clean slab; its class is unchecked against measurements", "r²SCAN+rVV10": -0.29, "rev-vdW-DF2": -0.26, "RPBE-D3": -0.28, "HSE06-D3": -0.3, "ωB97M-V": -0.27}, {"member": "hydroxylated wurtzite ZnO(0001), with 5.6 bridging OH per nm²", "note": "0.9 per nm²; C bonded to the surface's Zn at 2.01 Å, with 5 Zn–O bonds of the slab opened; its class is unchecked against measurements", "r²SCAN+rVV10": -0.66, "rev-vdW-DF2": -0.67, "RPBE-D3": -0.83, "HSE06-D3": -0.83, "ωB97M-V": -0.51}], "agreement": {"margin": 0.05, "all methods": {"on_each_member's_sign": {"agree": 3, "disagree": 0}, "on_each_pair's_order": {"agree": 2, "disagree": 0, "too_close_to_tell": 1}}, "rev-vdW-DF2 against r²SCAN+rVV10": {"on_each_member's_sign": {"agree": 3, "disagree": 0}, "on_each_pair's_order": {"agree": 3, "disagree": 0}, "mean_difference": 0.02, "mean_absolute_difference_as_percent_of_the_mean_size": 6.8, "mean_absolute_difference_in_changes_between_members_as_percent_of_their_mean_size": 11.4}, "RPBE-D3 against r²SCAN+rVV10": {"on_each_member's_sign": {"agree": 3, "disagree": 0}, "on_each_pair's_order": {"agree": 3, "disagree": 0}, "mean_difference": -0.0533, "mean_absolute_difference_as_percent_of_the_mean_size": 15.4, "mean_absolute_difference_in_changes_between_members_as_percent_of_their_mean_size": 40.9}, "HSE06-D3 against r²SCAN+rVV10": {"on_each_member's_sign": {"agree": 3, "disagree": 0}, "on_each_pair's_order": {"agree": 3, "disagree": 0}, "mean_difference": -0.06, "mean_absolute_difference_as_percent_of_the_mean_size": 15.4, "mean_absolute_difference_in_changes_between_members_as_percent_of_their_mean_size": 38.6}, "ωB97M-V against r²SCAN+rVV10": {"on_each_member's_sign": {"agree": 3, "disagree": 0}, "on_each_pair's_order": {"agree": 2, "disagree": 0, "too_close_to_tell": 1}, "mean_difference": 0.0533, "mean_absolute_difference_as_percent_of_the_mean_size": 15.4, "mean_absolute_difference_in_changes_between_members_as_percent_of_their_mean_size": 36.4}}}]}